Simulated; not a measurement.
{"property": "how strain changes a point defect's energies", "host": "zircon-type HfSiO4", "formula": "HfSiO4", "defect": "La on a site of Hf paired with Si on a site of Hf", "symbol": "La_Hf–Si_Hf", "method": "Plane-wave PAW DFT, in a supercell of 180 sites with one k-point away from Γ, Gaussian smearing of 0.01 eV and no symmetry, at 0 K and without vibrations, dispersion or spin–orbit coupling. Each charge starts from its own lowest site, structure and spin, which a search of many sites, rebonded shapes and random moves had found in r²SCAN and HSE06, without strain and with an older build. HSE06 relaxed the atoms to 0.005 eV/Å without strain, and to 0.01 at each strain of the series. DD-r²SCAN and r²SCAN each moved the atoms again, without strain. Each method has its own lattice and elastic constants, and its cutoff's middle is 510 eV in HSE06, 570 eV in DD-r²SCAN and 570 eV in r²SCAN. DD-r²SCAN is a dielectric-dependent global hybrid on r²SCAN, whose 26.9% of exact exchange is the inverse of r²SCAN's optical permittivity. Each relaxed cell was searched for lower electronic states, with an open shell's net spin held. A strained one starts from the unstrained structure and magnetic order, so another form may come lower under strain. Dipoles come from the stress less the perfect supercell's, averaged over the defect's own symmetry. Charged formation energies have Kumagai and Oba's correction, with r²SCAN's static permittivity and its slope in the strain. Their dipoles take the band edge's own slope, in place of the program's estimated offset.", "known_error": "Against measurements, and as a share of their mean size, HSE06 missed the volumes of 12 dopants in Si, Ge, GaAs and diamond by 20% on average, the pressure shifts of 16 levels in Si, Ge, GaAs and InP by 19%, and the traceless dipoles of 6 defects in Si and diamond by 26%, with every clear sign right. Most of those levels' shifts are largely the band's own. No other host was checked, and so no oxide or nitride.", "definitions": "Strain and stress are positive in tension. The conventional cell's a lies along x and its b in the plane of x and y, and tensors are listed as xx, yy, zz, yz, xz and xy. The elastic dipole is minus the formation energy's slope in the strain, with the atoms' chemical potentials fixed. The relaxation volume is that energy's slope in the pressure, where 1 Å³ is 6.24 meV/GPa. It's the crystal's change of volume at a fixed number of sites. An atom's listed neighbours are only its nearest, and may leave out bonds that are over about a tenth longer. A charged defect's values depend on where its electrons go, and have the Fermi level tied to the valence band's top unless they name the conduction band. Where a strain splits either edge, dipoles and slopes take its mean, while the series takes the highest valence state and the lowest conduction one. Under biaxial strain the crystal is a film on the named plane with a free face, and under uniaxial stress a bar along the named direction with free sides, both by linear elasticity. Slopes are for the printed orientation under each equivalent plane or direction. The series takes at each sign the one that lowers the energy most, as if the defect could turn. Each charge is oriented and turned by itself, so the difference of two charges' printed slopes needn't be a level's. The values hold only for the printed form and its copies under the host's symmetry. Any form on an unlike site or along an unlike bond wasn't strained, though it can lie close in energy and have slopes of the other sign.", "notes": ["At the charge -3: In the search this pair lay above its separated parts at every Fermi level, so it isn't bound, and would last only while they can't move.", "By the search it can also take the charge 0, +1 and +2, at which it wasn't strained.", "All the methods share a supercell and k-point that needn't have the host's symmetry. Where an unpaired electron has nearly equal orbitals to choose from, that can pick one or turn the dipole.", "At a biaxial strain of -2% in HSE06, the charge -1 may have changed its form, as an atom moved 0.59 Å and its energy is 63 meV lower than the stresses account for.", "At a biaxial strain of -2% in HSE06, the charge -2 may have changed its form, as an atom moved 0.36 Å."], "host_crystal": {"space_group": "I4_1/amd", "a_b_c_Å": {"HSE06": [6.591, 6.591, 5.958], "DD-r²SCAN": [6.552, 6.552, 5.937], "r²SCAN": [6.581, 6.581, 5.971]}, "volume_per_atom_Å3": {"HSE06": 10.78, "DD-r²SCAN": 10.62, "r²SCAN": 10.78}, "bulk_modulus_GPa": {"HSE06": 231, "DD-r²SCAN": 248, "r²SCAN": 235}, "elastic_constants_in_HSE06_GPa": {"C11": 438, "C12": 66, "C13": 155, "C33": 507, "C44": 116, "C66": 53}, "band_gap_eV": {"HSE06": 7.24, "DD-r²SCAN": 8.67, "r²SCAN": 5.99}, "gap_under_pressure_meV_per_GPa": {"HSE06": 24.6, "DD-r²SCAN": 24.3, "r²SCAN": 24.8}, "dipole_to_add_per_unit_charge_for_the_conduction_band_in_HSE06_eV": [5.8, 5.8, 5.3, 0.0, 0.0, 0.0]}, "states": [{"charge": -1, "net_spin_μB": 0, "structure_in_HSE06": {"point_group_within_0.1_Å": "1", "in_words": "One La has 8 O at 2.30 to 2.50 Å and 2 Si at 3.04 to 3.06 Å, and lies 0.20 Å from a site of Hf, which in the perfect crystal has 8 neighbours at a mean 2.19 Å. One Si has 5 O at 1.72 to 1.83 Å, and lies 0.51 Å from a site of Hf, which in the perfect crystal has 8 neighbours at a mean 2.19 Å. The host's other largest moves are O by 0.74 Å, O by 0.67 Å, O by 0.44 Å and O by 0.37 Å.", "nearest_atoms_Å": ["Si -1.50 -0.24 0.85", "La 1.50 0.24 -0.85", "O -1.58 -1.89 0.37", "O 0.18 0.13 1.26", "O -0.99 0.12 -0.83", "O -3.26 0.15 1.01", "O -1.61 -0.94 2.53", "O 1.69 2.51 -0.46", "O 1.69 -2.04 -0.44", "O 3.87 0.24 -1.20", "O 1.68 1.52 -2.91", "O 1.66 -1.05 -2.90", "O 2.81 0.22 1.20", "Si 1.70 0.23 -3.88", "Si 1.55 0.20 2.21", "O -3.25 0.23 -1.74"]}, "Bader_charges_and_volumes_in_HSE06": "La +2.26 e and 16.1 Å³; Si +3.30 e and 3.1 Å³; the perfect host's Hf +2.85 e and 9.4 Å³; the perfect host's O -1.54 e and 13.1 Å³; the perfect host's Si +3.30 e and 2.8 Å³", "elastic_dipole_eV": {"HSE06": [2.1, 24.0, 12.5, -2.8, 4.9, 0.6], "DD-r²SCAN": [1.5, 24.8, 12.9, -2.9, 4.7, 0.7], "r²SCAN": [2.1, 23.9, 12.9, -2.6, 4.5, 0.6]}, "relaxation_volume_Å3": {"HSE06": 9.0, "DD-r²SCAN": 8.5, "r²SCAN": 8.8}, "relaxation_volume_with_the_Fermi_level_at_the_conduction_band_Å3": {"HSE06": 5.0, "DD-r²SCAN": 4.6, "r²SCAN": 4.9}, "slopes_of_the_formation_energy": {"meV_per_%_of_biaxial_strain": {"(0 0 1)": {"HSE06": -185, "DD-r²SCAN": -184, "r²SCAN": -179}}, "meV_per_%_of_strain_under_uniaxial_stress": {"[1 0 0]": {"HSE06": 27, "DD-r²SCAN": 35, "r²SCAN": 30}, "[0 1 0]": {"HSE06": -203, "DD-r²SCAN": -210, "r²SCAN": -200}}}}, {"charge": -2, "net_spin_μB": 1, "structure_in_HSE06": {"point_group_within_0.04_Å": "1", "in_words": "One La has 8 O at 2.30 to 2.46 Å, 2 Si at 3.02 to 3.08 Å and 1 Si at 3.30 Å, and lies on a site of Hf, which in the perfect crystal has 8 neighbours at a mean 2.19 Å. One Si has 3 O at 1.71 to 1.79 Å, and lies 0.58 Å from a site of Hf, which in the perfect crystal has 8 neighbours at a mean 2.19 Å. The host's other largest moves are O by 0.45 Å and O by 0.39 Å. The largest moments, in μB, are 0.57 on Si.", "nearest_atoms_Å": ["Si -1.45 -0.22 0.75", "La 1.45 0.22 -0.75", "O 0.14 0.03 1.32", "O -1.71 -1.90 0.42", "O -0.94 0.05 -0.94", "O 3.73 0.21 -1.08", "O 1.42 2.49 -0.34", "O 1.44 -2.08 -0.34", "O 1.43 1.49 -2.81", "O 1.44 -1.08 -2.80", "O 2.70 0.21 1.35", "O -3.37 0.19 -1.45", "Si 1.45 0.20 -3.77", "Si 1.43 0.16 2.33"]}, "Bader_charges_and_volumes_in_HSE06": "La +2.25 e and 15.6 Å³; Si +2.53 e and 7.1 Å³", "elastic_dipole_eV": {"HSE06": [30.7, 31.0, 29.8, -2.5, -1.9, -0.7], "DD-r²SCAN": [32.3, 32.2, 31.7, -2.9, -2.3, -0.6], "r²SCAN": [31.0, 30.7, 30.8, -2.6, -2.1, -0.5]}, "relaxation_volume_Å3": {"HSE06": 21.2, "DD-r²SCAN": 20.7, "r²SCAN": 21.0}, "relaxation_volume_with_the_Fermi_level_at_the_conduction_band_Å3": {"HSE06": 13.3, "DD-r²SCAN": 13.0, "r²SCAN": 13.1}, "slopes_of_the_formation_energy": {"meV_per_%_of_biaxial_strain": {"(0 0 1)": {"HSE06": -435, "DD-r²SCAN": -452, "r²SCAN": -424}}, "meV_per_%_of_strain_under_uniaxial_stress": {"[1 0 0]": {"HSE06": -206, "DD-r²SCAN": -215, "r²SCAN": -203}, "[0 1 0]": {"HSE06": -208, "DD-r²SCAN": -213, "r²SCAN": -200}}}}, {"charge": -3, "net_spin_μB": 0, "structure_in_HSE06": {"point_group_within_0.1_Å": "1", "in_words": "One La has 8 O at 2.31 to 2.48 Å, 2 Si at 3.04 to 3.05 Å and 1 Si at 3.33 Å, and lies on a site of Hf, which in the perfect crystal has 8 neighbours at a mean 2.19 Å. One Si has 3 O at 1.88 to 1.95 Å, and lies 0.39 Å from a site of Hf, which in the perfect crystal has 8 neighbours at a mean 2.19 Å. The host's other largest moves are O by 0.43 Å.", "nearest_atoms_Å": ["Si -1.51 -0.11 0.69", "La 1.51 0.11 -0.69", "O 0.26 -0.03 1.34", "O -0.81 -0.02 -1.05", "O -1.62 -2.04 0.45", "O 3.79 0.12 -1.04", "O 1.47 2.40 -0.31", "O 1.51 -2.18 -0.31", "O 1.49 1.40 -2.77", "O 1.51 -1.19 -2.77", "O 2.81 0.12 1.42", "O -3.30 0.11 -1.41", "Si 1.50 0.11 -3.73", "Si 1.50 0.08 2.36"]}, "Bader_charges_and_volumes_in_HSE06": "La +2.25 e and 15.5 Å³; Si +1.79 e and 10.4 Å³", "elastic_dipole_eV": {"HSE06": [41.9, 41.1, 46.0, -2.2, -1.9, -1.2], "DD-r²SCAN": [44.3, 43.7, 48.1, -2.9, -2.3, -1.5], "r²SCAN": [42.5, 42.0, 46.3, -2.5, -2.0, -1.3]}, "relaxation_volume_Å3": {"HSE06": 29.5, "DD-r²SCAN": 29.0, "r²SCAN": 29.4}, "relaxation_volume_with_the_Fermi_level_at_the_conduction_band_Å3": {"HSE06": 17.6, "DD-r²SCAN": 17.3, "r²SCAN": 17.5}, "slopes_of_the_formation_energy": {"meV_per_%_of_biaxial_strain": {"(0 0 1)": {"HSE06": -549, "DD-r²SCAN": -587, "r²SCAN": -557}}, "meV_per_%_of_strain_under_uniaxial_stress": {"[1 0 0]": {"HSE06": -266, "DD-r²SCAN": -281, "r²SCAN": -267}, "[0 1 0]": {"HSE06": -257, "DD-r²SCAN": -275, "r²SCAN": -261}}}}], "levels": [{"transition": "(-1/-2)", "above_the_valence_band_eV": {"HSE06": 5.42, "DD-r²SCAN": 6.32, "r²SCAN": 4.57}, "growth_of_its_distance_from_the_valence_band_meV_per_GPa": {"HSE06": 76, "DD-r²SCAN": 77, "r²SCAN": 76}, "growth_of_its_distance_from_the_conduction_band_meV_per_GPa": {"HSE06": -52, "DD-r²SCAN": -52, "r²SCAN": -51}}, {"transition": "(-2/-3)", "above_the_valence_band_eV": {"HSE06": 5.83, "DD-r²SCAN": 7.02, "r²SCAN": 5.18}, "growth_of_its_distance_from_the_valence_band_meV_per_GPa": {"HSE06": 51, "DD-r²SCAN": 52, "r²SCAN": 53}, "growth_of_its_distance_from_the_conduction_band_meV_per_GPa": {"HSE06": -27, "DD-r²SCAN": -27, "r²SCAN": -28}}], "agreement_of_the_methods": "Each of the defect's volumes and slopes has 3 methods. Of the 19 that aren't close to zero, they agree on every sign, and their range is a median 5% of the largest size. They agree on the order of the charges' volumes.", "series_in_HSE06": {"hydrostatic_pressure": {"volume_change_%": [-1.5, 0.0, 1.5], "pressure_GPa": [3.61, 0.0, -3.33], "band_gap_eV": [7.323, 7.238, 7.152], "charge_-1": {"change_in_formation_energy_meV": [175, 0, -207], "mean_distance_from_La_to_its_8_nearest_O_Å": [2.401, 2.414, 2.427], "mean_distance_from_Si_to_its_5_nearest_O_Å": [1.78, 1.783, 1.786]}, "charge_-2": {"change_in_formation_energy_meV": [447, 0, -471], "mean_distance_from_La_to_its_8_nearest_O_Å": [2.375, 2.387, 2.4], "mean_distance_from_Si_to_its_3_nearest_O_Å": [1.74, 1.743, 1.746]}, "charge_-3": {"change_in_formation_energy_meV": [632, 0, -645], "mean_distance_from_La_to_its_8_nearest_O_Å": [2.371, 2.384, 2.396], "mean_distance_from_Si_to_its_3_nearest_O_Å": [1.899, 1.905, 1.91]}, "(-1/-2)_above_the_valence_band_eV": [5.689, 5.417, 5.153], "(-2/-3)_above_the_valence_band_eV": [6.01, 5.826, 5.652]}, "biaxial_strain_on_(0 0 1)": {"strain_%": [-2.0, -1.0, 0.0, 1.0, 2.0], "stress_GPa": [-9.11, -4.33, 0.0, 3.88, 7.31], "volume_change_per_unit_strain": 1.39, "band_gap_eV": [7.374, 7.32, 7.238, 7.15, 7.062], "rise_of_the_valence_top_beyond_its_mean_slope_meV": [-2, 1, 0, 5, 11], "charge_-1": {"change_in_formation_energy_meV": [84, 151, 0, -209, -463], "mean_distance_from_La_to_its_8_nearest_O_Å": [2.379, 2.402, 2.414, 2.426, 2.439], "mean_distance_from_Si_to_its_5_nearest_O_Å": [1.958, 1.785, 1.783, 1.782, 1.78]}, "charge_-2": {"change_in_formation_energy_meV": [719, 391, 0, -459, -945], "mean_distance_from_La_to_its_8_nearest_O_Å": [2.365, 2.375, 2.387, 2.398, 2.408], "mean_distance_from_Si_to_its_3_nearest_O_Å": [1.763, 1.735, 1.743, 1.752, 1.757]}, "charge_-3": {"change_in_formation_energy_meV": [1085, 540, 0, -561, -1123], "mean_distance_from_La_to_its_8_nearest_O_Å": [2.366, 2.374, 2.384, 2.393, 2.403], "mean_distance_from_Si_to_its_3_nearest_O_Å": [1.898, 1.901, 1.905, 1.909, 1.912]}, "(-1/-2)_above_the_valence_band_eV": [6.052, 5.657, 5.417, 5.167, 4.936], "(-2/-3)_above_the_valence_band_eV": [6.192, 5.975, 5.826, 5.724, 5.647]}, "uniaxial_stress_along_[1 0 0]_unless_another_is_named": {"strain_%": [-1.0, 0.0, 1.0], "stress_GPa": [-4.05, 0.0, 3.74], "volume_change_per_unit_strain": 0.66, "band_gap_eV": [7.277, 7.238, 7.197], "charge_-1": {"direction": ["[1 0 0]", null, "[0 1 0]"], "change_in_formation_energy_meV": [-43, 0, -217], "mean_distance_from_La_to_its_8_nearest_O_Å": [2.408, 2.414, 2.42], "mean_distance_from_Si_to_its_5_nearest_O_Å": [1.778, 1.783, 1.779]}, "charge_-2": {"direction": ["[1 0 0]", null, "[0 1 0]"], "change_in_formation_energy_meV": [194, 0, -222], "mean_distance_from_La_to_its_8_nearest_O_Å": [2.383, 2.387, 2.393], "mean_distance_from_Si_to_its_3_nearest_O_Å": [1.742, 1.743, 1.753]}, "charge_-3": {"direction": ["[0 1 0]", null, "[1 0 0]"], "change_in_formation_energy_meV": [254, 0, -270], "mean_distance_from_La_to_its_8_nearest_O_Å": [2.379, 2.384, 2.388], "mean_distance_from_Si_to_its_3_nearest_O_Å": [1.904, 1.905, 1.907]}, "(-1/-2)_above_the_valence_band_eV": [5.654, 5.417, 5.412], "(-2/-3)_above_the_valence_band_eV": [5.886, 5.826, 5.778]}}, "run_times": ["HSE06 relaxation and search for lower states of the perfect supercell, in the DFT code (180 atoms): 38 s on one H200.", "HSE06 relaxation and search for lower states, in the DFT code, 4 runs (180 atoms): 41 to 63 s each on one H100.", "HSE06 relaxations and searches for lower states under strain of the perfect supercell, in the DFT code, 4 runs (180 atoms): 69 to 143 s each on one H200.", "HSE06 relaxations and searches for lower states under strain, in the DFT code, 3 runs (180 atoms): 242 to 298 s each on one H100.", "DD-r²SCAN relaxation and search for lower states of the perfect supercell, in the DFT code (180 atoms): 55 s on one H200.", "DD-r²SCAN relaxation and search for lower states, in the DFT code, 3 runs (180 atoms): 52 to 66 s each on one H100.", "r²SCAN relaxation and search for lower states of the perfect supercell, in the DFT code (180 atoms): 201 s on 16 vCPUs (AMD EPYC).", "r²SCAN relaxation and search for lower states, in the DFT code, 3 runs (180 atoms): 344 to 546 s each on 16 vCPUs (AMD EPYC 9755)."]}